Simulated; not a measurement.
{"formula": "Ca3P4", "space_group": "Fdd2", "property": "band gap", "method": {"name": "HSE06, without phonons or spin–orbit coupling, but for the values that name the coupling", "program": "dft", "known_error": "In our tests on 150 semiconductors to which it gave 1 to 4 eV, HSE06 missed the measured gap by 0.3 eV on average, and was up to about 1 eV too narrow in ionic ones."}, "notes": ["HSE06's band edges were sought on its k-mesh, at points where the ground state's bands lie at or near their edges, and where its own levels pointed to a narrower gap. So a place that symmetry doesn't fix is usually taken from those bands, and is only rough.", "Coordinates of k are in the reciprocal axes of the conventional cell."], "structure": {"cell": {"a": 13.7, "b": 16.463, "c": 5.55}, "sites": [["Ca", "8a", 0, 0, 0], ["Ca", "16b", 0, 0.168, 0.481], ["P", "16b", 0.0833, 0.4991, -0.0003], ["P", "16b", 0.088, 0.3283, 0.4908]], "relaxed_in": "r²SCAN", "starting_structure": "a guess, made by putting other elements into another crystal's structure, and relaxing or resizing it with learned potentials"}, "values": {"band_gap_eV": 1.47, "gap_type": "indirect", "valence_top_at": "near k = (0, 0, 0.49)", "conduction_bottom_at": "near k = (0.83, 0, 0)", "least_direct_gap_eV": 1.73, "least_direct_gap_at": "Γ", "band_gap_with_spin_orbit_eV": 1.47}, "ground_state": {"method": "r²SCAN", "program": "dft", "energy_above_hull_meV_per_atom": 25, "band_gap_eV": 1.09, "magnetic_order": "none"}, "notes_on_the_results": {"notes": ["Spin–orbit coupling doesn't change the gap in r²SCAN on this structure, and so is taken not to change HSE06's."]}, "run_times": {"this_property": ["HSE06 single point with band energies (14 atoms, 75 k-points, bands at 6 k-points): 59 s on 16 vCPUs (AMD EPYC).", "r²SCAN+SOC single point with band energies (14 atoms, 32 k-points, with a search for the band edges over many further k-points): 40 s on 16 vCPUs (AMD EPYC).", "Together these used 26 vCPU-minutes.", "Of these, the runs added for a study of the band edges with spin–orbit coupling (methods run: r²SCAN+SOC) used 11 vCPU-minutes.", "A calculation may also rest on runs that weren't added for it."]}}